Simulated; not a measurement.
{"formula": "TlLaCr2O8", "space_group": "P4/nnc", "property": "orbital make-up of the electronic states", "method": {"name": "r²SCAN, with Löwdin's projections of the states", "program": "our DFT code", "known_error": "In our tests on 61 crystals, our DFT code and VASP agreed within 0.05 eV on a centre and 1 point on a share nine times in ten, but another choice of orbitals often changes a share by 10 to 60% of itself, and typically moves a centre by 0.1 eV, or by 0.3 for an early metal's d and 0.7 for a metal's p."}, "notes": ["Our DFT code projects the states on free atoms' orbitals, made orthogonal by Löwdin's method, and our own script averages over energy, so counts and shares are approximate.", "A shell's centre is the mean energy of the middle 80% of its filled states, over all its element's atoms, and its marks are the means around their 10% and 90% points. Its count includes its share of the bonds, so a formally empty shell has one too.", "What a shell has below the lowest energy that is counted, as in the 2s bands of N, O and F, is left out, so its count can be short.", "Energies are from the valence-band top, and states are counted down to −12 eV, or −17 for Tl 6s. A shell may have gaps between its marks, so its centre is a mean and needn't be a level. Weight in a distant band can pull a mark far out, and the centre too.", "The shares of the highest filled and the lowest empty state are means over any states that are degenerate with them. Those within 0.3 eV can differ, since a flatter band nearby can outweigh that state.", "The rest of the states lies in shells that aren't named, such as most elements' outer s, or in no orbital, as between the atoms. Most metals' empty p shells aren't projected on, so their neighbours' counts and shares take in part of that weight.", "The d shell of La is wide enough to take in part of the neighbours' states, so its weight in the filled states can be too high.", "The f shell of La is empty in the free atom, so its count is mixed in from other states, and its weight in the filled states depends much on the projection.", "These states are calculated without spin–orbit coupling, which would split Tl 6p.", "The remaining notes are on the crystal's structure and ground state.", "In a chromate or an alkali metal's vanadate, the gap in r²SCAN can be too wide, as four were by 15 to 23% in our tests."], "values": {"filled_shells": {"Tl 6s": {"electrons_per_atom": 1.9, "centre_eV": -2.41, "lower_mark_eV": -4.5, "upper_mark_eV": -0.3}, "Tl 6p": {"electrons_per_atom": 0.4, "centre_eV": -2.5, "lower_mark_eV": -4.1, "upper_mark_eV": -0.7}, "La 5d": {"electrons_per_atom": 1.0, "centre_eV": -3.02, "lower_mark_eV": -4.3, "upper_mark_eV": -0.8}, "La 4f": {"electrons_per_atom": 0.2, "centre_eV": -1.91, "lower_mark_eV": -3.8, "upper_mark_eV": -0.3}, "Cr 3d": {"electrons_per_atom": 3.9, "centre_eV": -3.66, "lower_mark_eV": -4.3, "upper_mark_eV": -2.7}, "O 2p": {"electrons_per_atom": 4.6, "centre_eV": -2.05, "lower_mark_eV": -4.0, "upper_mark_eV": -0.3}}, "shares_within_0.3_eV_of_the_valence_band_top_percent": {"O 2p": 90, "Tl 6s": 6, "Cr 3d": 1, "La 5d": 1, "the rest": 2}, "shares_within_0.3_eV_of_the_conduction_band_bottom_percent": {"Cr 3d": 54, "O 2p": 33, "La 5d": 4, "Tl 6p": 3, "La 4f": 2, "the rest": 4}, "shares_of_the_highest_filled_state_percent": {"O 2p": 97, "La 4f": 1, "Cr 3d": 1, "the rest": 1}, "shares_of_the_lowest_empty_state_percent": {"Cr 3d": 54, "O 2p": 28, "La 5d": 13, "the rest": 5}}, "structure": {"origin_choice": 2, "cell": {"a": 6.32, "c": 9.207}, "sites": [["Tl", "2a", 0.25, 0.25, 0.25], ["La", "2b", 0.25, 0.25, 0.75], ["Cr", "4d", 0.25, 0.75, 0], ["O", "16k", 0.0666, 0.6466, 0.1043]], "relaxed_in": "r²SCAN", "starting_structure": "a guess, made by putting other elements into another crystal's structure, and relaxing or resizing it with learned potentials"}, "ground_state": {"method": "r²SCAN", "program": "our DFT code", "energy_above_hull_meV_per_atom": 0, "magnetic_order": "none"}, "run_times": {"this_property": ["Our DFT code, r²SCAN single point with density of states (24 atoms, 48 k-points, 486-point k-mesh for the density of states): 22 s on 16 vCPUs (AMD EPYC)."]}}